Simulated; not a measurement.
{"formula": "KMoSbO6", "space_group": "Ima2", "property": "band gap", "method": {"name": "HSE06, without phonons or spin–orbit coupling, but for the values that name the coupling", "program": "dft", "known_error": "In our tests on 25 oxides of early transition metals to which it gave 2 to 4 eV, HSE06 missed the measured gap, mostly an edge of absorption, by 0.4 eV on average, and was usually too wide."}, "notes": ["HSE06's band edges were sought on its k-mesh, at points where the ground state's bands lie at or near their edges, and where its own levels pointed to a narrower gap. So a place that symmetry doesn't fix is usually taken from those bands, and is only rough.", "The change that spin–orbit coupling makes to the gap is from HSE06 made self-consistent with it.", "Coordinates of k are in the reciprocal axes of the conventional cell."], "structure": {"cell": {"a": 7.157, "b": 9.716, "c": 8.035}, "sites": [["K", "4b", 0.25, 0.1535, 0], ["Mo", "4b", 0.25, 0.7274, 0.1633], ["Sb", "4a", 0, 0, 0.3683], ["O", "4b", 0.25, 0.0826, 0.3622], ["O", "4b", 0.25, 0.6482, 0.3538], ["O", "8c", 0.065, 0.633, 0.0437], ["O", "8c", 0.0669, 0.6333, 0.6923]], "relaxed_in": "r²SCAN", "starting_structure": "a guess, made by putting other elements into another crystal's structure, and relaxing or resizing it with learned potentials"}, "values": {"band_gap_eV": 3.92, "gap_type": "indirect, but nearly direct", "valence_top_at": "near k = (0.54, 0, 0)", "conduction_bottom_at": "zone-boundary point k = (0.5, 0.5, 0)", "least_direct_gap_eV": 3.94, "least_direct_gap_at": "near k = (0.52, 0, 0)", "band_gap_with_spin_orbit_eV": 3.9, "least_direct_gap_with_spin_orbit_eV": 3.92}, "ground_state": {"method": "r²SCAN", "program": "dft", "energy_above_hull_meV_per_atom": 0, "band_gap_eV": 2.88, "band_gap_with_spin_orbit_eV": 2.88, "magnetic_order": "none"}, "run_times": {"this_property": ["HSE06 single point with band energies, 2 runs (18 atoms): 29 s (16 k-points, bands at 4 k-points) and 89 s (45 k-points, bands at 8 k-points) on 16 vCPUs (Intel Xeon).", "HSE06+SOC single point with band energies (18 atoms, 16 k-points, bands at 4 k-points): 3.2 min on 16 vCPUs (Intel Xeon).", "Together these used 83 vCPU-minutes."]}}